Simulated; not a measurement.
{"formula": "RaGdCuSe3", "space_group": "Cmcm", "property": "effective masses", "method": {"name": "r²SCAN+rVV10 without spin–orbit coupling or phonons, as the bare bands' conductivity masses, averaged over each edge's carriers at 300 K", "program": "The DFT code and BoltzTraP2 26.3.1", "known_error": "We have no test on magnets, whose masses depend strongly on the functional."}, "notes": ["A carrier's mass is the harmonic mean over directions.", "The distance to the next band is the least at one k-point, among the states within 0.1 eV of the edge.", "Spin–orbit coupling on its heavy atoms can change the masses markedly.", "The moments are held in their order, which a real crystal may have lost at 300 K. Another order, even of nearly the same energy, can halve or double a heavy mass.", "The remaining notes are on the crystal's structure and ground state.", "Nearly all the compounds of Ra from which the hull is built are copies of like elements' compounds, so a missing competing phase is likelier than usual.", "The gap in r²SCAN+rVV10 is typically 20 to 30% too narrow, by our tests.", "r²SCAN+rVV10 can choose the wrong magnetic order, or give one to a crystal that really has none."], "values": {"electron_mass_mₑ": 0.58, "electron_masses_by_direction_mₑ": {"along a": 0.37, "along b": 0.72, "along c": 0.89}, "electron_density_of_states_mass_mₑ": 0.61, "effective_density_of_conduction_states_at_300_K_per_cm3": 1.2e+19, "distance_to_the_next_conduction_band_of_its_spin_eV": 0.46, "hole_mass_mₑ": 0.83, "hole_masses_by_direction_mₑ": {"along a": 0.44, "along c": 1.3, "along b": 1.8}, "hole_density_of_states_mass_mₑ": 0.92, "effective_density_of_valence_states_at_300_K_per_cm3": 2.2e+19, "distance_to_the_next_valence_band_of_its_spin_eV": 0.03}, "structure": {"cell": {"a": 4.204, "b": 14.233, "c": 10.713}, "sites": [["Ra", "4c", 0, 0.2558, 0.25], ["Gd", "4a", 0, 0, 0], ["Cu", "4c", 0, 0.5346, 0.25], ["Se", "4c", 0, 0.9367, 0.25], ["Se", "8f", 0, 0.3671, 0.5615]], "relaxed_in": "r²SCAN+rVV10", "starting_structure": "a guess, made by putting other elements into another crystal's structure, with its cell estimated from like compounds, by learned potentials and a fit to DFT's volumes"}, "ground_state": {"method": "r²SCAN+rVV10", "program": "dft", "energy_above_hull_meV_per_atom": 0, "magnetic_order": "antiferromagnetic"}, "notes_on_the_results": {"notes": ["The magnetic cell is twice as large as the crystal's primitive cell. That folds the bands, so the next band can be the same one, brought from another wavevector."]}, "run_times": {"this_property": ["r²SCAN+rVV10 single point with band energies, 6 runs (24 atoms, 72 k-points, spin-polarised): from 2.7 min (bands at 32 k-points) to 13 min (bands at 320 k-points) on 16 vCPUs (Intel Xeon), summing to 51 min.", "BoltzTraP2, band interpolation and Boltzmann transport (24 atoms, 12 bands, 535 irreducible k-points): 12 s on 4 vCPUs (AMD EPYC).", "Together these used 14 vCPU-hours."]}}